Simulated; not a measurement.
{"property": "segregation of a dopant, solute or vacancy to a planar fault", "host": "Al3Sc", "host_structure": "L1₂", "fault": "coherent twin boundary on (1 1 1)", "guest": "Ti on a site of Al", "series": ["Guests on sites of Al at the coherent twin boundary on (1 1 1) in L1₂ Al3Sc"], "definition": "A segregation energy is that of the cell with the guest at a site, less that with it at the reference, 7.1 Å from the fault's middle. A negative one means that the fault binds the guest. The crystal is mirrored across the boundary.", "method": "r²SCAN, with plane waves and PAW, in a fixed periodic cell of 168 sites, in which the faults lie 16 Å apart and the guest 10.0 Å from its images. The learned potential PET-MAD, which knows no charge, relaxed 12 starts, with the guest or its neighbours pushed off each site. r²SCAN relaxed every atom, from each ideal site, keeping each start's symmetry. The plane waves faded out smoothly about a cutoff of 360 eV, with Gaussian smearing of 0.2 eV, and energies are taken to zero width. It was relaxed on 3×3×1 k-points, and its energy is on 7×7×2. The DFT code's search for lower electronic states ran on each final structure, on the coarser mesh, and included magnetic ones. PBEsol and RPBE repeated the main sites as single points on r²SCAN's structures, at 330 and 330 eV. The structures were scaled by 0.996 for PBEsol and 1.013 for RPBE, which brings the pure host to that functional's own volume. There is no spin–orbit coupling, and no vibration or temperature. Neighbours are listed out to 3.53 Å, or to 1.22 times the nearest one's distance if that is more.", "known_errors": "These segregation energies haven't been checked against measurements. Wider or longer cells, or denser k-meshes, moved the energies of ten substitutional solutes in nonmagnetic elemental metals by 0.005 eV (5%) on average, and at most by 0.02. Larger cells weren't tried in compounds. A search with three times the starts and no symmetry changed one of 13 cases drawn at random, none of them an interstitial, by over 0.01 eV. That was Ni in TiN, by 0.06, which can leave its site in several directions. A metal's expansion is an estimate, corrected by the finer mesh's stress and a guessed stiffness, and can differ by 0.05 Å from its relaxed structure's.", "segregation_energy_on_the_site_nearest_the_fault's_middle_eV": {"r2SCAN": -0.042, "PBEsol": -0.045, "RPBE": -0.035}, "agreement": "The methods agree on the sign. They span 0.01, or 25% of their mean size.", "lowest_site_near_the_fault": {"height_ang": -2.34, "segregation_energy_eV": {"r2SCAN": -0.073, "PBEsol": -0.088, "RPBE": -0.067}}, "sites": [{"height_ang": 0.0, "segregation_energy_eV": {"r2SCAN": -0.042, "PBEsol": -0.045, "RPBE": -0.035}, "r2SCAN": {"without_the_guest": {"neighbours_ang": "2 Al at 2.747, 4 Al at 2.855, 2 Sc at 2.891, 2 Sc at 2.914, 2 Al at 3.032", "bader_charge_e": -0.5}, "neighbours_ang": "2 Al at 2.829, 2 Al at 2.842, 4 Al at 2.875, 2 Sc at 2.886, 2 Sc at 2.944", "move_off_the_site_ang": 0.2, "bader_charge_e": 0.65, "moment_muB": 1.3, "segregation_on_the_coarser_mesh_eV": -0.049}}, {"height_ang": -2.34, "segregation_energy_eV": {"r2SCAN": -0.073, "PBEsol": -0.088, "RPBE": -0.067}, "r2SCAN": {"without_the_guest": {"neighbours_ang": "2 Al at 2.855, 2 Sc at 2.878, 2 Al at 2.885, 4 Al at 2.890, 2 Sc at 2.890", "bader_charge_e": -0.38}, "neighbours_ang": "2 Al at 2.822, 2 Al at 2.847, 2 Al at 2.862, 2 Al at 2.872, 1 Sc at 2.901, 3 Sc at 2.935", "move_off_the_site_ang": 0.03, "bader_charge_e": 0.7, "moment_muB": 1.21, "segregation_on_the_coarser_mesh_eV": -0.092}}, {"height_ang": -4.7, "segregation_energy_eV": {"r2SCAN": 0.018}, "r2SCAN": {"without_the_guest": {"neighbours_ang": "4 Al at 2.887, 4 Al at 2.890, 3 Sc at 2.891, 1 Sc at 2.898", "bader_charge_e": -0.42}, "neighbours_ang": "6 Al at 2.856, 2 Al at 2.859, 1 Sc at 2.930, 2 Sc at 2.935, 1 Sc at 2.945", "move_off_the_site_ang": 0.01, "bader_charge_e": 0.69, "moment_muB": 1.27, "segregation_on_the_coarser_mesh_eV": 0.005}}, {"height_ang": -7.06, "role": "the reference", "stands_at_eV": 0.0, "r2SCAN": {"without_the_guest": {"neighbours_ang": "3 Sc at 2.889, 8 Al at 2.890, 1 Sc at 2.896", "bader_charge_e": -0.42}, "neighbours_ang": "4 Al at 2.855, 4 Al at 2.861, 1 Sc at 2.929, 2 Sc at 2.935, 1 Sc at 2.940", "move_off_the_site_ang": 0.0, "bader_charge_e": 0.7, "moment_muB": 1.27}}], "change_in_the_fault's_energy_for_each_percent_of_those_sites_mJ_per_m2": {"about": "It's an estimate for dilute guests spread at random, with no segregation. One part sums the energies on the 3 atomic planes of Al nearest the fault, and is uncertain by about 0.9, from the reference alone. The other is from the fault's own stress, as each per cent changes the lattice by +0.088%, taken as alike along all axes.", "r2SCAN": -4.7, "its_parts": {"from_the_sites": -3.1, "from_the_lattice": -1.6}}, "relaxation_volume_at_the_reference_from_the_cell's_pressure_r2SCAN_ang3": 6.0, "clean_fault_r2SCAN": {"energy_mJ_per_m2": 72.7, "expansion_along_the_normal_ang": -0.05, "volume_for_each_site_ang3": 17.02}, "perfect_crystal_r2SCAN": {"space_group": "Pm-3m (221)", "unstrained_cell_to_which_the_indices_refer": {"a_ang": 4.087, "b_ang": 4.087, "c_ang": 4.087, "alpha": 90.0, "beta": 90.0, "gamma": 90.0}, "bulk_modulus_at_fixed_shape_and_sites_GPa": 94}, "structures_r2SCAN": {"about": "The atoms are those nearest the guest, in Å from it, with z along the fault's normal.", "cell_ang": [[8.669, -5.005, 0.0], [0.0, 10.01, 0.0], [0.0, 0.0, 32.951]], "at_a_height_of_0.0_ang": ["Ti 0.000 0.000 0.000", "Al -1.490 2.405 0.000", "Al -2.827 0.088 0.000", "Al 1.354 -2.499 0.000", "Al 2.841 0.077 0.000", "Al -1.520 -0.763 -2.317", "Al -1.520 -0.763 2.317", "Al -0.100 1.698 -2.317", "Al -0.100 1.698 2.317", "Sc 1.380 -0.797 -2.407", "Sc 1.380 -0.797 2.407", "Sc -1.575 -2.488 0.000", "Sc 1.367 2.608 0.000", "Al -0.098 -3.275 -2.350", "Al -0.098 -3.275 2.350", "Al 2.787 1.722 -2.350", "Al 2.787 1.722 2.350", "Al -2.975 1.718 -2.350", "Al -2.975 1.718 2.350", "Al -0.016 -4.899 0.000", "Al 4.235 2.463 0.000", "Al 2.806 -3.288 -2.348", "Al 4.250 -0.786 -2.348", "Al 4.250 -0.786 2.348", "Al 2.806 -3.288 2.348", "Sc 4.277 -2.470 0.000", "Al -0.113 -1.613 -4.716", "Al -0.113 -1.613 4.716", "Al 1.340 0.904 -4.716", "Al 1.340 0.904 4.716"], "at_the_reference": ["Ti 0.000 0.000 0.000", "Al -1.432 -2.470 0.014", "Al -2.855 -0.005 0.014", "Al 2.855 0.006 -0.013", "Al 1.433 2.469 -0.013", "Al 1.443 -0.810 -2.334", "Al 0.020 1.655 -2.334", "Al -0.020 -1.654 2.336", "Al -1.442 0.810 2.336", "Sc -1.460 -0.843 -2.395", "Sc 1.468 -2.541 -0.002", "Sc -1.467 2.542 -0.002", "Sc 1.462 0.844 2.407", "Al 2.874 -1.669 2.362", "Al -0.009 3.324 2.362", "Al 0.007 -3.325 -2.361", "Al -2.876 1.668 -2.361", "Al 2.899 1.673 -2.368", "Al -2.900 -1.674 2.369", "Al -4.332 -0.829 -2.360", "Al -2.884 -3.337 -2.360", "Sc -4.333 -2.502 -0.002", "Al 4.333 0.832 2.361", "Al 2.887 3.337 2.361", "Al -4.335 2.501 0.000", "Al 1.428 -0.847 4.721", "Al -0.001 -5.004 0.000", "Al -0.019 1.660 4.721", "Al 1.431 -4.169 2.373", "Al -2.895 3.324 2.373"]}, "run_times": ["r²SCAN relaxation of the perfect crystal, in the DFT code (4 atoms): 14 s on 8 vCPUs (AMD EPYC).", "a search of a boundary's structures on the learned potential PET-MAD (56 atoms): 54 s on 16 vCPUs (AMD EPYC).", "r²SCAN relaxation of a fault, with single points of it and of the perfect crystal, in the DFT code (56 atoms): 358 s on 16 vCPUs (AMD EPYC).", "a search of a guest's sites and forms on the learned potential PET-MAD (168 atoms): 84 s on 16 vCPUs (AMD EPYC).", "r²SCAN runs of the wide cell without a guest, in the DFT code, 2 runs (168 atoms): 72 to 114 s each on 16 vCPUs (AMD EPYC, Intel Xeon 6975P-C).", "r²SCAN relaxation and single point of a guest at one site, in the DFT code, 4 runs (168 atoms): 1,601 to 3,184 s each on 32 vCPUs (AMD EPYC 9755, Intel Xeon).", "PBEsol search for the perfect crystal's volume, in the DFT code (4 atoms): 5 s on 8 vCPUs (AMD EPYC).", "PBEsol single points on r²SCAN's structures, in the DFT code, 3 runs (168 atoms): 391 to 1,718 s each on 16 vCPUs (AMD EPYC, AMD EPYC 9755, Intel Xeon).", "RPBE search for the perfect crystal's volume, in the DFT code (4 atoms): 6 s on 8 vCPUs (AMD EPYC).", "RPBE single points on r²SCAN's structures, in the DFT code, 3 runs (168 atoms): 633 to 679 s each on 16 vCPUs (AMD EPYC, AMD EPYC 9755, Intel Xeon)."]}